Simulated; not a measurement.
{"material": "Cmcm ZrGe₂(010) on F-43m GaN(110)", "family": "metals on semiconductors and insulators", "design": {"substrate": "GaN F-43m", "film": "ZrGe2", "fit": 1}, "method": "One abrupt interface between two stoichiometric slabs in vacuum, at 0 K, with the film strained to the substrate. Indices are on the axes of each space group's standard setting. Each crystal was relaxed beforehand in r²SCAN+rVV10 in VASP. The learned potential PET-MAD ranked its faces and endings, and with D3 chose the arrangement, and but for magnetic metals and some other magnets set the film's thinning and inner displacements and each slab's far face, which DFT holds as they are. r²SCAN+rVV10 in our DFT code (PAW, 480 eV, dipole correction) relaxed up to 6 Å on each side of the interface, and the same atoms of each slab alone, for up to three pairs of endings. The values are those of the pair with the highest work of separation less the cost of its two cuts, which is the potential's less what the bare slabs gain in DFT. Band edges are those of the unstrained bulk crystals in HSE06, plus any spin–orbit shift from r²SCAN in VASP, lined up by the atoms' potentials in each slab's middle, and followed to the interface along any field there.", "check_against_measurements": {"summary": "The barriers were compared with published measurements on 249 pairs, whatever face was measured and with a pair's two barriers related by its measured gap, and were 0.45 eV off for electrons and 0.53 for holes (root mean square), with the largest misses on wide gaps. Their differences between two substrates under one metal beat predicting none, though for electrons only narrowly without the gaps of over 5 eV, but those between two metals on one substrate didn't: they were 0.44 eV off against 0.38, though 70% of those measured at 0.2 eV or more had the right sign. The works were compared with those of 62 pairs, mostly from liquid drops on ceramics or glass and then raised by 28% (the median by which the solid metals' calculated surface energies exceed their liquids' measured surface tensions), and were 0.76 J/m² too high on average, most of all on nitrides, SiC and diamond, and their differences were worse than predicting none (1.04 against 0.54 J/m²). The dipole is unchecked. Where two metals' barriers were calculated to differ by 0.65 eV or more, the measured difference was typically a third of that, so a ranking of metals is the calculation's, and may not hold in real contacts. The 25 electron barriers that were calculated at 0.6 eV or less, with 1.5 eV or more for holes, were 0.5 eV too low on average. About a fifth of the library was added after this comparison: most of its magnets, ordered alloys and semimetals, every crystal of over 24 atoms, and those with Pr, Nd or a noble gas. Eleven electron barriers with those metals, seven of them Cr's, were then 0.77 eV off, or 0.43 without Cr on BN, which was 2.2 eV too low. Three more were stopped unfinished.", "properties": {"electron barrier": {"bar": "missed, with an error in a change of substrate of 0.63 eV, against a bar of 0.40 and 1.31 for predicting no change", "least_change_taken_as_resolved": "0.65 eV"}, "hole barrier": {"bar": "missed, with an error in a change of substrate of 0.80 eV, against a bar of 0.40 and 1.71 for predicting no change", "least_change_taken_as_resolved": "0.8 eV"}}, "failed": {"a barrier's change between two metals on one substrate": "an error of 0.44 eV, against a bar of 0.40 and 0.38 for predicting no change", "work of separation": "an error in a change of 1.04 J/m², against a bar of 0.45 and 0.54 for predicting no change"}}, "known_limit": "Against measurements of liquid metals on crystals with a gap, this method's works of separation did worse than predicting no change. They are those of ideal, clean faces, and can be many times the measured ones, above all on diamond, SiC and nitrides. Our DFT code often warns that a k-mesh, which is shifted off Γ, lacks the crystal's symmetry. For 107 bulk crystals with that warning, the HSE06 gaps were within 0.1 eV of VASP's. Its effect on the slabs is untested.", "warnings": ["Nothing tests how far the two crystals would react in time, or whether this interface could be grown. Other faces, endings or oxygen contents can give very different values."], "substrate": {"formula": "GaN", "space_group": "F-43m", "lattice_lengths_A": [4.497, 4.497, 4.497], "face": "(110)", "cells_in_the_ending": 1, "outer_planes_before_relaxing": "GaN, GaN at 1.6 Å", "on_the_relaxed_bare_face": "each element's outermost atom lies at a depth of 0.0 Å for N and 0.2 Å for Ga", "hse06_gap_eV": 3.0, "r2scan_rvv10_gap_without_spin_orbit_coupling_eV": 2.14, "spin_orbit_coupling_included": true, "bare_ionisation_energy_eV": 6.66, "bare_electron_affinity_eV": 3.66}, "film": {"formula": "ZrGe2", "space_group": "Cmcm", "lattice_lengths_A": [3.81, 15.131, 3.762], "face": "(010)", "cells_in_the_ending": 1, "outer_planes_before_relaxing": "Zr, Ge at 0.7 Å, Ge at 2.5 Å", "on_the_relaxed_bare_face": "each element's outermost atom lies at a depth of 0.0 Å for Ge and 0.1 Å for Zr", "note": "The lattice lengths are the unstrained crystal's, and the bare levels the strained film's.", "bare_work_function_eV": 3.67}, "fit": "5 cells of ZrGe₂(010) on 5 of GaN(110), with [101] along [1-1-2], in 71.5 Å² and 180 atoms; the film is strained by +4.0% and −4.1% in the plane and +0.2% along its normal", "values": {"electron_barrier_eV": 0.88, "hole_barrier_eV": 2.13, "work_of_separation_J_per_m2": 2.21, "shortest_distance_across_A": 2.17, "interface_dipole_eV": -0.87}, "standard_errors": {"work_of_separation_J_per_m2": 0.18, "electron_barrier_eV": 0.03, "hole_barrier_eV": 0.03, "interface_dipole_eV": 0.35, "shortest_distance_across_A": 0.11}, "definitions": {"electron_barrier_eV": "The substrate's conduction edge less the Fermi level.", "hole_barrier_eV": "The Fermi level less the substrate's valence edge.", "work_of_separation_J_per_m2": "The energy to part the interface into two relaxed slabs, with the film still strained.", "shortest_distance_across_A": "The shortest distance between an atom of the substrate and one of the film.", "interface_dipole_eV": "How far joining raises the film's levels against the substrate's, from where a common vacuum level puts them.", "standard_errors": "Rough allowances for tied endings, a field in a slab, charge in r²SCAN's bands or a semimetal's gap on the k-mesh. They aren't statistical, and leave out the method's own error."}, "search": ["the learned potential PET-MAD, with D3's dispersion, relaxed 30 placings of 3 pairs of endings, and has a work of separation of 2.00 J/m² for this one", "GaN ends, before relaxing and in one cell of its face, in GaN, GaN at 1.6 Å", "ZrGe₂ ends, before relaxing and in one cell of its face, in Zr, Ge at 0.7 Å, Ge at 2.5 Å"], "other_endings": ["in the same DFT with ZrGe₂ ending in Ge, Zr at 0.7 Å, Ge₂ at 2.9 Å, which ranks 0.24 J/m² behind: electron barrier 0.81 eV, hole barrier 2.19 eV, dipole −0.16 eV and work of separation 1.85 J/m², with a bare work function of 4.31 eV for ZrGe₂ and Ge–N nearest across (its joined cell's furthest atom, of Zr, moved 1.17 Å)", "in the same DFT with ZrGe₂ ending in Ge₂, Zr at 2.2 Å, Ge at 2.9 Å, which ranks 0.26 J/m² behind: electron barrier 0.32 eV, hole barrier 2.69 eV, dipole +1.31 eV and work of separation 1.96 J/m², with a bare work function of 5.28 eV for ZrGe₂ and Ge–N nearest across (its joined cell's furthest atom, of Ge, moved 0.86 Å; less sure, for charge in r²SCAN's own bands)", "another pair of endings ties with the first, in this ranking or in the potential's alone, so its values could have come first"], "bonding": "shortest distance across 2.17 Å (Zr–N, the film's atom first); contacts within 1.17 times their covalent radii and 0.7 Å of both atoms' shortest: Zr–N 9.8 per nm² at 2.17–2.85 Å, Zr–Ga 11.2 per nm² at 2.64–3.29 Å", "structure": {"cell_A": [[3.18, 4.497, 0.0], [-9.539, 8.993, 0.0], [0.0, 0.0, 46.08]], "symbols": "Ga N Ga N Ga N Ga N Ga N Ga N Ga N Ga N Ga N Ga N Ga N Ga N Ga N Ga N Ga N Ga N Ga N Ga N Ga N Ga N Ga N Ga N Ga N Ga N Ga N Ga N Ga N Ga N Ga N Ga N Ga N Ga N Ga N Ga N Ga N Ga N Ga N Ga N Ga N Ga N Ga N Ga N Ga N Ga N Ga N Ga N Ga N Ga N Ga N Ga N Ga N Ga N Ga N Ga N Ga N Ga N Ga N Ga N Ga N Ga N Ge Ge Zr Ge Ge Zr Ge Ge Zr Ge Ge Zr Ge Ge Zr Ge Ge Zr Ge Ge Zr Ge Ge Zr Ge Ge Zr Ge Ge Zr Ge Ge Zr Ge Ge Zr Ge Ge Zr Ge Ge Zr Ge Ge Zr Ge Ge Zr Ge Ge Zr Ge Ge Zr Ge Ge Zr Ge Ge Zr", "substrate_atoms": 120, "positions_from_the_learned_potential_A": [[-4.77, 11.46, 7.05], [-6.36, 7.86, 6.83], [-6.36, 9.01, 8.38], [-4.77, 10.11, 8.42], [-4.77, 11.25, 10.04], [-6.36, 12.38, 10.01], [-6.36, 8.99, 11.6], [-4.77, 10.12, 11.6], [-4.77, 11.24, 13.19], [-6.36, 12.37, 13.19], [-3.18, 8.99, 14.78], [-4.77, 10.12, 14.78], [-4.77, 11.24, 16.37], [-6.36, 7.87, 16.37], [-6.36, 8.99, 17.96], [-4.77, 10.12, 17.96], [-4.77, 11.24, 19.56], [-6.36, 12.35, 19.56], [-6.35, 9.0, 21.16], [-4.77, 10.15, 21.19], [-4.76, 11.26, 22.82], [-6.41, 12.34, 22.81], [-6.35, 9.04, 24.35], [-4.66, 10.05, 24.36], [-1.59, 6.96, 7.05], [-3.18, 3.36, 6.83], [-3.18, 4.51, 8.38], [-1.59, 5.61, 8.42], [-1.59, 6.75, 10.04], [-3.18, 7.88, 10.01], [-3.18, 4.5, 11.6], [-1.59, 5.62, 11.6], [-1.59, 6.74, 13.19], [-3.18, 7.87, 13.19], [-0.0, 4.5, 14.78], [-1.59, 5.62, 14.78], [-1.59, 6.74, 16.37], [-3.18, 3.37, 16.37], [-3.18, 4.5, 17.96], [-1.59, 5.62, 17.96], [-1.59, 6.76, 19.52], [-3.18, 7.88, 19.55], [-3.19, 4.54, 21.05], [-1.58, 5.62, 21.11], [-1.57, 6.74, 22.68], [-3.13, 7.88, 22.65], [-3.03, 4.37, 24.15], [-1.56, 5.72, 24.33], [-4.77, 6.96, 7.05], [-3.18, 7.86, 6.83], [-3.18, 9.01, 8.38], [-4.77, 5.61, 8.42], [-4.77, 6.75, 10.04], [-6.36, 7.88, 10.01], [-3.18, 8.99, 11.6], [-4.77, 5.62, 11.6], [-4.77, 6.74, 13.19], [-6.36, 7.87, 13.19], [-3.18, 4.5, 14.78], [-4.77, 5.62, 14.78], [-4.77, 6.74, 16.37], [-3.18, 7.87, 16.37], [-3.18, 8.99, 17.96], [-4.77, 5.62, 17.96], [-4.77, 6.77, 19.52], [-6.36, 7.88, 19.57], [-3.17, 9.04, 21.09], [-4.77, 5.67, 21.12], [-4.73, 6.78, 22.73], [-6.35, 7.89, 22.8], [-2.99, 8.98, 24.17], [-4.59, 5.58, 24.24], [1.59, 2.47, 7.05], [-6.36, 12.35, 6.83], [0.0, 0.02, 8.38], [-7.95, 10.11, 8.42], [1.59, 2.26, 10.04], [0.0, 3.38, 10.01], [0.0, 0.0, 11.6], [-7.95, 10.12, 11.6], [1.59, 2.25, 13.19], [0.0, 3.37, 13.19], [-6.36, 8.99, 14.78], [-7.95, 10.12, 14.78], [1.59, 2.25, 16.37], [-6.36, 12.37, 16.37], [0.0, 0.0, 17.96], [-7.95, 10.12, 17.96], [-7.95, 11.21, 19.57], [0.0, 3.34, 19.53], [-6.37, 13.44, 21.16], [-7.96, 10.08, 21.21], [-7.99, 11.18, 22.83], [-0.02, 3.31, 22.63], [2.9, 4.52, 24.38], [-8.11, 10.11, 24.57], [-1.59, 2.47, 7.05], [0.0, 3.36, 6.83], [0.0, 4.51, 8.38], [1.59, 5.61, 8.42], [-1.59, 2.26, 10.04], [-3.18, 3.38, 10.01], [0.0, 4.5, 11.6], [1.59, 5.62, 11.6], [-1.59, 2.25, 13.19], [-3.18, 3.37, 13.19], [3.18, 4.5, 14.78], [1.59, 5.62, 14.78], [-1.59, 2.25, 16.37], [-0.0, 3.37, 16.37], [0.0, 4.5, 17.96], [1.59, 5.62, 17.96], [-1.59, 2.24, 19.52], [-3.18, 3.37, 19.52], [-0.0, 4.48, 21.07], [1.59, 5.57, 21.09], [-1.62, 2.22, 22.62], [-3.17, 3.36, 22.56], [-0.05, 4.42, 24.18], [1.39, 5.75, 24.25], [-6.76, 12.61, 39.25], [0.55, 4.96, 39.19], [-0.72, 0.91, 36.93], [0.87, 3.16, 36.41], [0.55, 4.96, 34.57], [-6.76, 12.61, 33.85], [-8.04, 8.56, 31.68], [-0.72, 0.92, 31.64], [0.51, 5.0, 29.5], [-6.78, 12.65, 28.95], [2.25, 5.3, 27.1], [-8.08, 8.75, 26.54], [-1.04, 2.72, 39.25], [-3.27, 4.06, 39.19], [-1.36, 4.51, 36.93], [0.23, 6.76, 36.41], [-3.26, 4.06, 34.57], [-1.04, 2.71, 33.85], [0.87, 3.16, 31.68], [-1.36, 4.51, 31.64], [-3.27, 4.08, 29.47], [-1.04, 2.76, 28.73], [-1.5, 4.26, 26.74], [0.85, 2.88, 26.36], [-5.49, 5.41, 39.25], [-4.54, 11.25, 39.19], [-5.81, 7.21, 36.93], [-4.22, 9.46, 36.41], [-4.53, 11.26, 34.57], [-5.49, 5.41, 33.85], [-3.58, 5.86, 31.68], [-5.81, 7.21, 31.64], [-4.55, 11.22, 29.53], [-5.46, 5.47, 28.6], [-5.84, 7.37, 26.59], [-3.57, 6.0, 26.17], [-1.67, 6.31, 39.25], [-3.9, 7.66, 39.19], [-2.0, 8.11, 36.93], [-3.58, 5.86, 36.41], [-3.9, 7.66, 34.57], [-1.67, 6.31, 33.85], [0.23, 6.76, 31.68], [-1.99, 8.11, 31.64], [-3.81, 7.66, 29.46], [-1.65, 6.3, 28.53], [-1.99, 8.2, 26.76], [0.07, 6.5, 26.0], [-6.12, 9.01, 39.25], [-8.35, 10.36, 39.19], [-6.45, 10.8, 36.93], [-8.04, 8.56, 36.41], [-8.35, 10.36, 34.57], [-6.12, 9.01, 33.85], [-4.22, 9.46, 31.68], [-6.44, 10.81, 31.64], [-8.35, 10.37, 29.52], [-6.11, 8.89, 28.71], [-6.41, 10.92, 27.22], [-4.3, 9.63, 26.45]], "relaxed_positions_A": [[-4.77, 11.46, 7.05], [-6.36, 7.86, 6.83], [-6.36, 9.01, 8.38], [-4.77, 10.11, 8.42], [-4.77, 11.25, 10.04], [-6.36, 12.38, 10.01], [-6.36, 8.99, 11.6], [-4.77, 10.12, 11.6], [-4.77, 11.24, 13.19], [-6.36, 12.37, 13.19], [-3.18, 8.99, 14.78], [-4.77, 10.12, 14.78], [-4.77, 11.24, 16.37], [-6.36, 7.87, 16.37], [-6.36, 8.99, 17.96], [-4.77, 10.12, 17.96], [-4.77, 11.24, 19.56], [-6.36, 12.34, 19.55], [-6.35, 9.0, 21.17], [-4.76, 10.15, 21.18], [-4.76, 11.27, 22.82], [-6.41, 12.32, 22.8], [-6.32, 9.06, 24.36], [-4.62, 10.06, 24.35], [-1.59, 6.96, 7.05], [-3.18, 3.36, 6.83], [-3.18, 4.51, 8.38], [-1.59, 5.61, 8.42], [-1.59, 6.75, 10.04], [-3.18, 7.88, 10.01], [-3.18, 4.5, 11.6], [-1.59, 5.62, 11.6], [-1.59, 6.74, 13.19], [-3.18, 7.87, 13.19], [0.0, 4.5, 14.78], [-1.59, 5.62, 14.78], [-1.59, 6.74, 16.37], [-3.18, 3.37, 16.37], [-3.18, 4.5, 17.96], [-1.59, 5.62, 17.96], [-1.58, 6.76, 19.54], [-3.17, 7.88, 19.55], [-3.18, 4.54, 21.07], [-1.57, 5.62, 21.12], [-1.55, 6.73, 22.71], [-3.11, 7.87, 22.67], [-3.0, 4.36, 24.18], [-1.53, 5.74, 24.38], [-4.77, 6.96, 7.05], [-3.18, 7.86, 6.83], [-3.18, 9.01, 8.38], [-4.77, 5.61, 8.42], [-4.77, 6.75, 10.04], [-6.36, 7.88, 10.01], [-3.18, 8.99, 11.6], [-4.77, 5.62, 11.6], [-4.77, 6.74, 13.19], [-6.36, 7.87, 13.19], [-3.18, 4.5, 14.78], [-4.77, 5.62, 14.78], [-4.77, 6.74, 16.37], [-3.18, 7.87, 16.37], [-3.18, 8.99, 17.96], [-4.77, 5.62, 17.96], [-4.77, 6.77, 19.54], [-6.36, 7.89, 19.57], [-3.16, 9.04, 21.11], [-4.77, 5.67, 21.13], [-4.71, 6.79, 22.74], [-6.34, 7.89, 22.8], [-2.96, 9.0, 24.18], [-4.56, 5.6, 24.24], [1.59, 2.47, 7.05], [-6.36, 12.35, 6.83], [0.0, 0.02, 8.38], [-7.95, 10.11, 8.42], [1.59, 2.26, 10.04], [0.0, 3.38, 10.01], [0.0, 0.0, 11.6], [-7.95, 10.12, 11.6], [1.59, 2.25, 13.19], [0.0, 3.37, 13.19], [-6.36, 8.99, 14.78], [-7.95, 10.12, 14.78], [1.59, 2.25, 16.37], [-6.36, 12.37, 16.37], [0.0, 0.0, 17.96], [-7.95, 10.12, 17.96], [-7.95, 11.21, 19.58], [0.0, 3.35, 19.52], [-6.37, 13.43, 21.17], [-7.96, 10.08, 21.2], [-8.0, 11.16, 22.84], [-0.02, 3.31, 22.63], [2.88, 4.5, 24.38], [-8.1, 10.06, 24.53], [-1.59, 2.47, 7.05], [0.0, 3.36, 6.83], [0.0, 4.51, 8.38], [1.59, 5.61, 8.42], [-1.59, 2.26, 10.04], [-3.18, 3.38, 10.01], [0.0, 4.5, 11.6], [1.59, 5.62, 11.6], [-1.59, 2.25, 13.19], [-3.18, 3.37, 13.19], [3.18, 4.5, 14.78], [1.59, 5.62, 14.78], [-1.59, 2.25, 16.37], [0.0, 3.37, 16.37], [0.0, 4.5, 17.96], [1.59, 5.62, 17.96], [-1.59, 2.24, 19.53], [-3.17, 3.37, 19.52], [0.0, 4.47, 21.09], [1.59, 5.57, 21.08], [-1.62, 2.22, 22.63], [-3.16, 3.37, 22.57], [-0.03, 4.32, 24.26], [1.38, 5.75, 24.24], [-6.79, 12.63, 39.33], [0.52, 4.98, 39.27], [-0.75, 0.93, 37.0], [0.84, 3.18, 36.49], [0.52, 4.98, 34.65], [-6.79, 12.63, 33.92], [-8.06, 8.58, 31.76], [-0.75, 0.93, 31.72], [0.49, 4.99, 29.56], [-6.8, 12.66, 28.9], [2.26, 5.41, 27.11], [-8.07, 8.81, 26.53], [-1.07, 2.74, 39.33], [-3.3, 4.08, 39.27], [-1.39, 4.53, 37.0], [0.2, 6.78, 36.49], [-3.29, 4.08, 34.65], [-1.07, 2.73, 33.92], [0.84, 3.18, 31.76], [-1.38, 4.53, 31.72], [-3.3, 4.11, 29.53], [-1.08, 2.73, 28.89], [-1.49, 4.35, 27.02], [0.84, 3.03, 26.51], [-5.52, 5.43, 39.33], [-4.57, 11.27, 39.27], [-5.84, 7.23, 37.0], [-4.25, 9.48, 36.49], [-4.56, 11.28, 34.65], [-5.52, 5.43, 33.92], [-3.61, 5.88, 31.76], [-5.84, 7.23, 31.72], [-4.57, 11.26, 29.58], [-5.51, 5.45, 28.69], [-5.85, 7.34, 26.75], [-3.62, 5.91, 26.22], [-1.7, 6.33, 39.33], [-3.93, 7.68, 39.27], [-2.03, 8.12, 37.0], [-3.61, 5.88, 36.49], [-3.93, 7.68, 34.65], [-1.7, 6.33, 33.92], [0.2, 6.78, 31.76], [-2.02, 8.13, 31.72], [-3.87, 7.68, 29.53], [-1.67, 6.34, 28.7], [-2.08, 8.15, 26.81], [0.04, 6.49, 25.94], [-6.15, 9.03, 39.33], [-8.38, 10.37, 39.27], [-6.48, 10.82, 37.0], [-8.07, 8.58, 36.49], [-8.38, 10.38, 34.65], [-6.15, 9.03, 33.92], [-4.25, 9.47, 31.76], [-6.47, 10.83, 31.72], [-8.38, 10.38, 29.58], [-6.14, 8.98, 28.77], [-6.41, 10.97, 27.14], [-4.34, 9.62, 26.46]], "largest_force_eV_per_A": 0.018}, "run_times": ["structure search with the learned potential PET-MAD and D3 (180 atoms): 541 s on 16 vCPUs (AMD EPYC).", "r²SCAN+rVV10 potentials and edges of a bulk crystal in our DFT code (2 atoms): 6 s on 16 vCPUs (AMD EPYC).", "HSE06 band edges of a bulk crystal in our DFT code (2 atoms): 4 s on 16 vCPUs (AMD EPYC).", "r²SCAN+rVV10 relaxation of a slab in our DFT code, 7 runs (60 to 180 atoms): 116 to 1,267 s each on 16 vCPUs (AMD EPYC).", "r²SCAN+rVV10 single point of a slab in our DFT code, 3 runs (180 atoms): 267 to 342 s each on 60 vCPUs (AMD EPYC, Intel Xeon).", "r²SCAN+rVV10 single point of a slab in our DFT code, 4 runs (60 to 120 atoms): 88 to 163 s each on 16 vCPUs (AMD EPYC)."]}